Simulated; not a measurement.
{"series": "Re clusters on monolayer 1T-HfS₂", "what_changes": "the number of atoms", "about": "These values are gathered from the members' own records, and the series may have further members that aren't given here. A pair of members is compared in the methods that have both. The methods disagree on it if two put it in opposite orders, each by more than any stated margin, and it's otherwise too close to tell if one is within that margin. Signs are counted likewise. A percentage is null where the mean size is within the margin. Agreement between methods doesn't show that they're right.", "quantities": [{"quantity": "heaped less flat, for the whole cluster (positive if flat is lower), in eV", "methods_and_checks": ["Slab DFT in our DFT code, on the lowest flat and heaped clusters that a search with learned potentials and DFT found. Each semilocal method relaxed those, and any hybrid's or VASP's values are single points. A positive binding is a gain. One that breaks or much stretches a bond of the slab counts as reacted, and is used only where no other was found, or where most clusters react. A cluster is heaped if an atom sits on top of others, or stands over 1.2 Å above one and clearly further from the slab, so an upright one counts. Any other is called flat, and can be tilted, puckered or even three-dimensional. Either may be a saddle. This method missed our own marks against measurements. In r²SCAN+rVV10, dimers' binding on metals had a median error of 47% (0.09 eV; always guessing the measured median gives 34%), too strong in 6 of 14, with the right sign in 10 of 11 changes over 0.1 eV. Lone atoms' binding, nearly all on metals, had a median error of 26% (0.53 eV; always guessing the measured median gives 15%), too strong in 21 of 26, with the right sign in 48 of 62 changes over 0.1 eV. Whether the flat cluster of six is the lower gave the observed wetting in 50 of 59 pairs, and wrongly said 'wets' in 9 and 'does not wet' in 0, while guessing that metals alone are wetted gets 50. No nitride, silica or passivated face was among these. The search can miss a form's lowest cluster, and the slab, its mesh or a sheet's cell can be too small. A search of twice the effort from another seed, on 25 random pairs whose surface mostly stays intact, ended over 0.1 eV lower for 8 of 129 structures and as much higher for 1 (by at most 1.2 eV, or 11% of that one's binding against free atoms). It found 6 forms that the first hadn't, and missed 3. With a denser mesh (and a metal one layer thicker) or a wider sheet, the binding per atom of 12 clusters of four against free atoms moved by at most 0.09 eV (2%). Heaped less flat moved by at most 0.11 eV (10% of its mean size), but for one case whose new search missed the lowest heap, by 2.0 eV."], "members": [{"member": "2 atoms", "note": "Its flat form's atoms differ in height by 1.1 Å, so that form isn't a level layer. A reacted structure lies 2.3 eV lower in r²SCAN+rVV10. Its own record lists doubts.", "r²SCAN+rVV10": -0.13, "HSE06+D3(BJ)": 0.04}, {"member": "4 atoms", "note": "Its flat form's atoms differ in height by 1.8 Å, so that form isn't a level layer. A reacted structure lies 4.1 eV lower in r²SCAN+rVV10. Its own record lists doubts.", "r²SCAN+rVV10": -0.02, "HSE06+D3(BJ)": -0.08}], "agreement": {"margin": 0.05, "HSE06+D3(BJ) against r²SCAN+rVV10": {"on_each_member's_sign": {"agree": 0, "disagree": 0, "too_close_to_tell": 2}, "on_each_pair's_order": {"agree": 0, "disagree": 1}, "mean_difference": 0.055, "mean_absolute_difference_as_percent_of_the_mean_size": 153.3, "mean_absolute_difference_in_changes_between_members_as_percent_of_their_mean_size": 209.1}}}, {"quantity": "binding of the last atom, against a lone adatom, in eV", "methods_and_checks": ["Slab DFT in our DFT code, on the lowest flat and heaped clusters that a search with learned potentials and DFT found. Each semilocal method relaxed those, and any hybrid's or VASP's values are single points. A positive binding is a gain. One that breaks or much stretches a bond of the slab counts as reacted, and is used only where no other was found, or where most clusters react. A cluster is heaped if an atom sits on top of others, or stands over 1.2 Å above one and clearly further from the slab, so an upright one counts. Any other is called flat, and can be tilted, puckered or even three-dimensional. Either may be a saddle. This method missed our own marks against measurements. In r²SCAN+rVV10, dimers' binding on metals had a median error of 47% (0.09 eV; always guessing the measured median gives 34%), too strong in 6 of 14, with the right sign in 10 of 11 changes over 0.1 eV. Lone atoms' binding, nearly all on metals, had a median error of 26% (0.53 eV; always guessing the measured median gives 15%), too strong in 21 of 26, with the right sign in 48 of 62 changes over 0.1 eV. Whether the flat cluster of six is the lower gave the observed wetting in 50 of 59 pairs, and wrongly said 'wets' in 9 and 'does not wet' in 0, while guessing that metals alone are wetted gets 50. No nitride, silica or passivated face was among these. The search can miss a form's lowest cluster, and the slab, its mesh or a sheet's cell can be too small. A search of twice the effort from another seed, on 25 random pairs whose surface mostly stays intact, ended over 0.1 eV lower for 8 of 129 structures and as much higher for 1 (by at most 1.2 eV, or 11% of that one's binding against free atoms). It found 6 forms that the first hadn't, and missed 3. With a denser mesh (and a metal one layer thicker) or a wider sheet, the binding per atom of 12 clusters of four against free atoms moved by at most 0.09 eV (2%). Heaped less flat moved by at most 0.11 eV (10% of its mean size), but for one case whose new search missed the lowest heap, by 2.0 eV."], "members": [{"member": "2 atoms", "note": "Its flat form's atoms differ in height by 1.1 Å, so that form isn't a level layer. A reacted structure lies 2.3 eV lower in r²SCAN+rVV10. Its own record lists doubts.", "r²SCAN+rVV10": -0.33, "PBEsol": -1.11, "rev-vdW-DF2": -0.49, "HSE06+D3(BJ)": -0.26}, {"member": "5 atoms", "note": "Its flat form's atoms differ in height by 1.1 Å, so that form isn't a level layer. A reacted structure lies 3.0 eV lower in r²SCAN+rVV10. Its own record lists doubts.", "r²SCAN+rVV10": 1.53, "PBEsol": 0.82, "rev-vdW-DF2": 1.17}, {"member": "6 atoms", "note": "Its flat form's atoms differ in height by 0.9 Å, so that form isn't a level layer. A reacted structure lies 1.1 eV lower in r²SCAN+rVV10. Its own record lists doubts.", "r²SCAN+rVV10": 2.45, "PBEsol": 2.22, "rev-vdW-DF2": 2.71}], "agreement": {"margin": 0.05, "all methods": {"on_each_member's_sign": {"agree": 3, "disagree": 0}, "on_each_pair's_order": {"agree": 3, "disagree": 0}}, "PBEsol against r²SCAN+rVV10": {"on_each_member's_sign": {"agree": 3, "disagree": 0}, "on_each_pair's_order": {"agree": 3, "disagree": 0}, "mean_difference": -0.573, "mean_absolute_difference_as_percent_of_the_mean_size": 39.9, "mean_absolute_difference_in_changes_between_members_as_percent_of_their_mean_size": 19.8}, "rev-vdW-DF2 against r²SCAN+rVV10": {"on_each_member's_sign": {"agree": 3, "disagree": 0}, "on_each_pair's_order": {"agree": 3, "disagree": 0}, "mean_difference": -0.0867, "mean_absolute_difference_as_percent_of_the_mean_size": 18.1, "mean_absolute_difference_in_changes_between_members_as_percent_of_their_mean_size": 22.3}}}, {"quantity": "energy per atom over the bulk metal, in eV", "methods_and_checks": ["Slab DFT in our DFT code, on the lowest flat and heaped clusters that a search with learned potentials and DFT found. Each semilocal method relaxed those, and any hybrid's or VASP's values are single points. A positive binding is a gain. One that breaks or much stretches a bond of the slab counts as reacted, and is used only where no other was found, or where most clusters react. A cluster is heaped if an atom sits on top of others, or stands over 1.2 Å above one and clearly further from the slab, so an upright one counts. Any other is called flat, and can be tilted, puckered or even three-dimensional. Either may be a saddle. This method missed our own marks against measurements. In r²SCAN+rVV10, dimers' binding on metals had a median error of 47% (0.09 eV; always guessing the measured median gives 34%), too strong in 6 of 14, with the right sign in 10 of 11 changes over 0.1 eV. Lone atoms' binding, nearly all on metals, had a median error of 26% (0.53 eV; always guessing the measured median gives 15%), too strong in 21 of 26, with the right sign in 48 of 62 changes over 0.1 eV. Whether the flat cluster of six is the lower gave the observed wetting in 50 of 59 pairs, and wrongly said 'wets' in 9 and 'does not wet' in 0, while guessing that metals alone are wetted gets 50. No nitride, silica or passivated face was among these. The search can miss a form's lowest cluster, and the slab, its mesh or a sheet's cell can be too small. A search of twice the effort from another seed, on 25 random pairs whose surface mostly stays intact, ended over 0.1 eV lower for 8 of 129 structures and as much higher for 1 (by at most 1.2 eV, or 11% of that one's binding against free atoms). It found 6 forms that the first hadn't, and missed 3. With a denser mesh (and a metal one layer thicker) or a wider sheet, the binding per atom of 12 clusters of four against free atoms moved by at most 0.09 eV (2%). Heaped less flat moved by at most 0.11 eV (10% of its mean size), but for one case whose new search missed the lowest heap, by 2.0 eV."], "members": [{"member": "2 atoms", "note": "Its flat form's atoms differ in height by 1.1 Å, so that form isn't a level layer. A reacted structure lies 2.3 eV lower in r²SCAN+rVV10. Its own record lists doubts.", "r²SCAN+rVV10": 4.28, "PBEsol": 4.18, "rev-vdW-DF2": 4.05}, {"member": "4 atoms", "note": "Its flat form's atoms differ in height by 1.8 Å, so that form isn't a level layer. A reacted structure lies 4.1 eV lower in r²SCAN+rVV10. Its own record lists doubts.", "r²SCAN+rVV10": 3.38, "PBEsol": 3.0, "rev-vdW-DF2": 3.11}, {"member": "5 atoms", "note": "Its flat form's atoms differ in height by 1.1 Å, so that form isn't a level layer. A reacted structure lies 3.0 eV lower in r²SCAN+rVV10. Its own record lists doubts.", "r²SCAN+rVV10": 3.22, "PBEsol": 2.96, "rev-vdW-DF2": 3.01}, {"member": "6 atoms", "note": "Its flat form's atoms differ in height by 0.9 Å, so that form isn't a level layer. A reacted structure lies 1.1 eV lower in r²SCAN+rVV10. Its own record lists doubts.", "r²SCAN+rVV10": 2.96, "PBEsol": 2.7, "rev-vdW-DF2": 2.69}], "agreement": {"margin": 0.04, "all methods": {"on_each_member's_sign": {"agree": 4, "disagree": 0}, "on_each_pair's_order": {"agree": 5, "disagree": 0, "too_close_to_tell": 1}}, "PBEsol against r²SCAN+rVV10": {"on_each_member's_sign": {"agree": 4, "disagree": 0}, "on_each_pair's_order": {"agree": 5, "disagree": 0, "too_close_to_tell": 1}, "mean_difference": -0.25, "mean_absolute_difference_as_percent_of_the_mean_size": 7.2, "mean_absolute_difference_in_changes_between_members_as_percent_of_their_mean_size": 20.4}, "rev-vdW-DF2 against r²SCAN+rVV10": {"on_each_member's_sign": {"agree": 4, "disagree": 0}, "on_each_pair's_order": {"agree": 6, "disagree": 0}, "mean_difference": -0.245, "mean_absolute_difference_as_percent_of_the_mean_size": 7.1, "mean_absolute_difference_in_changes_between_members_as_percent_of_their_mean_size": 5.3}}}]}